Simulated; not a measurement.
{"property": "nucleation of a metal on a surface: a small cluster, flat against heaped", "metal": "Ru", "atoms": 6, "substrate": "a free monolayer of MoS₂, with one top S in 16 missing", "series": ["Ru clusters on a free monolayer of MoS₂, with one top S in 16 missing, by the number of atoms", "Clusters of 6 atoms on a free monolayer of MoS₂, with one top S in 16 missing, by the metal", "Clusters of 6 Ru atoms, by the substrate"], "slab": "The sheet has the bulk crystal's lattice, and one atom is held so that it can't drift. Its cell has 47 atoms.", "method": "Plane-wave PAW DFT, with a dipole correction, a 2×2 k-mesh and 0.03 eV of Gaussian smearing, from which the energies are extrapolated to none. r²SCAN+rVV10 (cutoff 450 eV) chose the structures. PBEsol (420 eV) and rev-vdW-DF2 (420 eV) relaxed those again wherever they give a value, with no wider search. All are on r²SCAN+rVV10's lattice. HSE06+D3(BJ) (420 eV) gives single points on r²SCAN+rVV10's structures. In the DFT code each final energy had a search for lower electronic states with collinear spins, which doesn't try every magnetic order. There is no spin–orbit, zero-point or thermal term, and no vibrations were calculated. The free atom is in each method's lowest state, which needn't be the real atom's.", "search": "The learned potentials PET-MAD-S v1.6.0 and PET-OMat-S v1.0.0 (with D3) and a third one relaxed 490 random, grown and altered starts, and any that split or came within 4.3 Å of its periodic image was dropped. r²SCAN+rVV10 at 450 eV on a 1×1 k-mesh shifted off Γ began to relax 18 of their low structures, and went on with 4, of which 2 had the full settings. A potential also chose some of the relaxations' steps, but every structure here ends on DFT's own forces (at most 0.06 eV/Å, or 0.08 in the other relaxed methods).", "definitions": "A cluster is heaped if an atom sits on top of others, or stands over 1.2 Å above one and clearly further from the slab, so an upright one counts. Any other is called flat, and can be tilted, puckered or even three-dimensional. Either may be a saddle. One under which a bond of the slab has parted counts apart, as reacted. Reactions, alloying and defects weren't searched for. But for their difference, the energies are of the lower of flat and heaped, and a positive binding is a gain.", "known_errors": "This method missed our own marks against measurements. In r²SCAN+rVV10, dimers' binding on metals had a median error of 47% (0.09 eV; always guessing the measured median gives 34%), too strong in 6 of 14, with the right sign in 10 of 11 changes over 0.1 eV. Lone atoms' binding, nearly all on metals, had a median error of 26% (0.53 eV; always guessing the measured median gives 15%), too strong in 21 of 26, with the right sign in 48 of 62 changes over 0.1 eV. Whether the flat cluster of six is the lower gave the observed wetting in 50 of 59 pairs, and wrongly said 'wets' in 9 and 'does not wet' in 0, while guessing that metals alone are wetted gets 50. No nitride, silica or passivated face was among these. A search of twice the effort from another seed, on 25 random pairs of this sort, ended over 0.1 eV lower for 8 of 129 structures and as much higher for 1 (by at most 1.2 eV, or 11% of that one's binding against free atoms). It found 6 forms that the first hadn't, and missed 3. With a denser mesh (and a metal one layer thicker) or a wider sheet, the binding per atom of 12 clusters of four against free atoms moved by at most 0.09 eV (2%). Heaped less flat moved by at most 0.11 eV (10% of its mean size), but for one case whose new search missed the lowest heap, by 2.0 eV.", "doubts": ["The lone adatom sits in the cell's one vacancy, so a binding against lone adatoms or smaller clusters sets one cluster on one vacancy against parts that each have their own. It's far weaker than the binding of an atom that arrives over the perfect sheet, and a negative value doesn't mean that the atoms repel.", "Some of these results are doubtful; see the notes after them."], "note": "Its flat form's atoms differ in height by 1.6 Å, so that form isn't a level layer.", "energies_eV": {"heaped less flat, for the whole cluster (positive if flat is lower)": {"r²SCAN+rVV10": -1.68, "PBEsol": -1.23, "rev-vdW-DF2": -1.29, "HSE06+D3(BJ)": -1.07}, "binding per atom, against lone adatoms": {"r²SCAN+rVV10": -0.29, "PBEsol": 0.17, "rev-vdW-DF2": 0.07, "HSE06+D3(BJ)": -0.87}, "binding of the last atom, against a lone adatom": {"r²SCAN+rVV10": 0.38, "PBEsol": 0.36, "rev-vdW-DF2": 0.3}, "energy per atom over the bulk metal": {"r²SCAN+rVV10": 2.09, "PBEsol": 2.17, "rev-vdW-DF2": 2.1}, "binding per atom, against free atoms": {"r²SCAN+rVV10": 4.58, "PBEsol": 5.6, "rev-vdW-DF2": 5.06, "HSE06+D3(BJ)": 4.08}, "binding against two clusters, of 4 and 2 atoms": {"r²SCAN+rVV10": 1.37, "PBEsol": 1.05, "rev-vdW-DF2": 1.26, "HSE06+D3(BJ)": 0.71}, "binding against two clusters, of 3 and 3 atoms": {"r²SCAN+rVV10": 1.11, "PBEsol": 1.04, "rev-vdW-DF2": 1.45}}, "agreement_on_the_sign": {"heaped less flat, for the whole cluster (positive if flat is lower)": "all 4 methods agree", "binding per atom, against lone adatoms": "the methods disagree"}, "structures_in_r²SCAN+rVV10": {"surface_cell_ang": [[12.69, 0.0], [-6.35, 10.99]], "flat": {"shape": "three-dimensional", "raised_atoms": 0, "distances_between_neighbours_ang": [2.29, 2.29, 2.4, 2.45, 2.45, 2.46, 2.49, 2.49, 2.55, 2.56], "each_atom's_nearest_in_the_slab_ang": ["Mo 2.67, Mo 2.68, S 2.86, S 2.87, Mo 2.92", "S 2.20", "S 2.21", "S 2.28", "S 2.34, S 2.36", "S 2.29"], "heights_over_the_clean_slab's_highest_atom_but_H_ang": [0.43, 2.0, 2.01, 1.88, 1.43, 1.9], "largest_move_of_a_slab_atom_but_H_ang": 0.2, "bader_charge_e": 0.85, "atoms'_Hirshfeld_moments_muB": [0.7, -0.1, 0.0, 0.8, -0.2, 0.7], "moment_of_the_cell_muB": 2.0, "highest_filled_and_lowest_empty_level_on_the_mesh_from_the_vacuum_eV": [-4.72, -4.22], "binding_within_the_cluster_lifted_off_and_frozen_eV": 17.52, "binding_of_that_frozen_cluster_to_the_slab_eV": 8.26, "distance_to_its_periodic_image_ang": 8.9, "atoms_from_its_middle_ang": ["Ru 0.00 0.05 -1.18", "Ru -1.25 1.64 0.40", "Ru 1.25 1.61 0.40", "Ru 1.87 -0.59 0.28", "Ru -0.02 -2.14 -0.18", "Ru -1.86 -0.57 0.29"], "nearest_slab_atoms_ang": ["S -1.61 2.37 -1.65", "S 1.62 2.37 -1.64", "S 3.11 -0.35 -1.63", "S -3.09 -0.36 -1.62", "S -1.61 -3.13 -1.57", "S 1.62 -3.12 -1.57", "Mo -1.58 0.59 -3.26", "Mo 1.59 0.60 -3.26", "Mo 0.01 -2.14 -3.11"]}, "heaped": {"shape": "three-dimensional", "raised_atoms": 3, "distances_between_neighbours_ang": [2.45, 2.45, 2.45, 2.46, 2.46, 2.46, 2.46, 2.46, 2.46, 2.54, 2.54, 2.54], "each_atom's_nearest_in_the_slab_ang": ["S 2.33, S 2.33", "S 2.33, S 2.33", "S 2.33, S 2.33", "S 3.77", "S 3.77", "S 3.77"], "heights_over_the_clean_slab's_highest_atom_but_H_ang": [1.15, 1.15, 1.15, 3.15, 3.14, 3.14], "largest_move_of_a_slab_atom_but_H_ang": 0.08, "bader_charge_e": 0.77, "atoms'_Hirshfeld_moments_muB": [0.1, 0.1, 0.1, 1.9, 1.9, 1.9], "moment_of_the_cell_muB": 6.0, "highest_filled_and_lowest_empty_level_on_the_mesh_from_the_vacuum_eV": [-4.48, -3.97], "binding_within_the_cluster_lifted_off_and_frozen_eV": 18.86, "binding_of_that_frozen_cluster_to_the_slab_eV": 8.61, "distance_to_its_periodic_image_ang": 10.2, "atoms_from_its_middle_ang": ["Ru 0.00 -1.47 -1.00", "Ru -1.27 0.73 -0.99", "Ru 1.27 0.73 -1.00", "Ru -1.22 -0.71 1.00", "Ru 1.23 -0.71 1.00", "Ru 0.00 1.41 1.00"], "nearest_slab_atoms_ang": ["S -1.57 -2.71 -2.18", "S 1.56 2.72 -2.18", "S -3.14 -0.01 -2.18", "S 3.14 -0.01 -2.18", "S -1.56 2.72 -2.18", "S 1.57 -2.71 -2.18", "Mo 1.58 0.91 -3.79", "Mo 0.00 -1.83 -3.79", "Mo -1.58 0.91 -3.79"]}}, "states_in_HSE06+D3(BJ)": {"flat": {"moment_of_the_cell_muB": 2.0, "highest_filled_and_lowest_empty_level_on_the_mesh_from_the_vacuum_eV": [-4.96, -3.76]}, "heaped": {"moment_of_the_cell_muB": 6.0, "highest_filled_and_lowest_empty_level_on_the_mesh_from_the_vacuum_eV": [-4.58, -3.63]}, "clean slab": {"band_edges_from_the_vacuum_on_a_3x3_mesh_through_Gamma_eV": [-6.25, -4.62]}, "D3's_part_of_heaped_less_flat_which_can_jump_with_coordination_eV": 0.83}, "lone_adatom": {"binding_against_the_free_atom_eV": {"r²SCAN+rVV10": 4.86, "PBEsol": 5.43, "rev-vdW-DF2": 4.99, "HSE06+D3(BJ)": 4.95}, "in_r²SCAN+rVV10": {"each_atom's_nearest_in_the_slab_ang": ["Mo 2.63, Mo 2.64, Mo 2.65"], "heights_over_the_clean_slab's_highest_atom_but_H_ang": [0.27], "largest_move_of_a_slab_atom_but_H_ang": 0.07, "bader_charge_e": 0.11, "atoms'_Hirshfeld_moments_muB": [1.9], "moment_of_the_cell_muB": 2.0, "highest_filled_and_lowest_empty_level_on_the_mesh_from_the_vacuum_eV": [-5.21, -4.23]}}, "free_atom's_unpaired_electrons": {"r²SCAN+rVV10": 4.0, "PBEsol": 4.0, "rev-vdW-DF2": 4.0, "HSE06+D3(BJ)": 4.0}, "bulk_metal_cohesive_energy_eV": {"r²SCAN+rVV10": 6.67, "PBEsol": 7.77, "rev-vdW-DF2": 7.16}, "clean_slab_in_r²SCAN+rVV10": {"band_edges_from_the_vacuum_on_a_3x3_mesh_through_Gamma_eV": [-6.02, -4.85]}, "other_runs": "Those of the lone adatom, the clean slab and the other references are in this pair's record of two atoms, and each smaller cluster's in its own.", "notes_on_the_results": {"doubts": ["With 4 Ru a reacted structure lies lower in r²SCAN+rVV10, so the intact ones that the energies use are only metastable.", "The program questioned the state or energy of the flat cluster in HSE06+D3(BJ) (unconfirmed_state)."]}, "run_times": ["relaxations with a learned potential, and not DFT, 5 runs (53 atoms): 1 to 21 s each on one shared H100.", "search for a cluster's structures on the learned potential PET-MAD-S v1.6.0 (53 atoms): 492 s on 8 vCPUs (AMD EPYC).", "search for a cluster's structures on the learned potential PET-OMat-S v1.0.0 (53 atoms): 259 s on 8 vCPUs (AMD EPYC).", "r²SCAN+rVV10 points of a first look at a cluster, in the DFT code, 5 runs (53 atoms): 243 to 891 s each on 8 vCPUs (AMD EPYC, Intel Xeon).", "r²SCAN+rVV10 points of a first look at a cluster (first steps chosen on PET-MAD-S v1.6.0, corrected to them), in the DFT code, 6 runs (53 atoms): 364 to 442 s each on 8 vCPUs (AMD EPYC, Intel Xeon).", "r²SCAN+rVV10 points of a first look at a cluster (first steps chosen on PET-OMat-S v1.0.0, corrected to them), in the DFT code, 7 runs (53 atoms): 265 to 469 s each on 8 vCPUs (AMD EPYC, Intel Xeon).", "r²SCAN+rVV10 points that relax a cluster (first steps chosen on PET-OMat-S v1.0.0, corrected to them), in the DFT code (53 atoms): 122 s on 8 vCPUs (AMD EPYC).", "r²SCAN+rVV10 points that relax a cluster, in the DFT code (53 atoms): 72 s on 8 vCPUs (AMD EPYC).", "r²SCAN+rVV10 points that relax a cluster (first steps chosen on PET-MAD-S v1.6.0, corrected to them), in the DFT code, 2 runs (53 atoms): 56 to 167 s each on 8 vCPUs (AMD EPYC).", "r²SCAN+rVV10 points that relax a cluster, with the search for lower states (first steps chosen on PET-OMat-S v1.0.0, corrected to them), in the DFT code (53 atoms): 579 s on 16 vCPUs (AMD EPYC).", "r²SCAN+rVV10 points that relax a cluster, with the search for lower states (first steps chosen on PET-MAD-S v1.6.0, corrected to them), in the DFT code (53 atoms): 480 s on 16 vCPUs (AMD EPYC).", "PBEsol points that relax a cluster, with the search for lower states (first steps chosen on PET-OMat-S v1.0.0, corrected to them), in the DFT code (53 atoms): 226 s on 16 vCPUs (AMD EPYC).", "rev-vdW-DF2 points that relax a cluster, with the search for lower states (first steps chosen on PET-OMat-S v1.0.0, corrected to them), in the DFT code (53 atoms): 283 s on 16 vCPUs (AMD EPYC).", "HSE06+D3(BJ) single point of a cluster on its slab, with the search for lower states, in the DFT code, 2 runs (53 atoms): 92 to 100 s each on one H200.", "r²SCAN+rVV10 single points of a cluster lifted off its slab, with the search for lower states, in the DFT code, 2 runs (6 atoms): 332 to 681 s each on 8 vCPUs (AMD EPYC).", "PBEsol points that relax a cluster, with the search for lower states (first steps chosen on PET-MAD-S v1.6.0, corrected to them), in the DFT code (53 atoms): 197 s on 16 vCPUs (AMD EPYC).", "rev-vdW-DF2 points that relax a cluster, with the search for lower states (first steps chosen on PET-MAD-S v1.6.0, corrected to them), in the DFT code (53 atoms): 203 s on 16 vCPUs (AMD EPYC)."]}